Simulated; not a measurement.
{"formula": "TeSO4", "space_group": "Ima2", "property": "elastic stiffness", "method": {"name": "r²SCAN, from the stresses under small strains with the atoms relaxed, at 0 K", "program": "dft", "known_error": "In our tests of r²SCAN on semiconductors and insulators without moments, the bulk modulus was typically 6% from the measured one (167 crystals), and the shear modulus 4%, mostly too high (57)."}, "notes": ["The values leave out spin–orbit coupling.", "The remaining notes are on the crystal's structure and ground state.", "The gap in r²SCAN is typically 20 to 30% too narrow, by our tests.", "With spin–orbit coupling a gap in r²SCAN is usually too narrow, so it needn't be nearer the real one than the gap without."], "caution": "Some of these results are doubtful; see the notes after them.", "structure": {"cell": {"a": 6.582, "b": 12.259, "c": 4.478}, "sites": [["Te", "4b", 0.25, 0.1373, 0], ["S", "4b", 0.25, 0.6253, 0.2722], ["O", "4b", 0.25, 0.2012, 0.6138], ["O", "4b", 0.25, 0.5056, 0.1798], ["O", "8c", 0.072, 0.636, 0.5011]], "relaxed_in": "r²SCAN", "starting_structure": "a guess, made by putting other elements into another crystal's structure, and relaxing or resizing it with learned potentials"}, "values": {"bulk_modulus_GPa": null, "shear_modulus_GPa": null, "young_modulus_GPa": null, "poisson_ratio": null, "elastically_stable": null, "elastic_constants_GPa": null, "density_g_per_cm3": 4.11}, "ground_state": {"method": "r²SCAN", "program": "dft", "energy_above_hull_meV_per_atom": 92, "magnetic_order": "none"}, "notes_on_the_results": {"notes": ["A strain of about 1% moves atoms by up to 0.25 Å, too far for the stresses to be taken as linear in it, so there are no reliable elastic constants. The crystal is very soft along that motion, or unstable. Atoms of the site O3, counting that element's sites in the structure's order, move furthest, one of them roughly along [011], under the strain ε₂ = −1%, ε₅ = −1.5% (x along a and y in the plane of a and b).", "A linear fit to the stresses all the same gives, in GPa, C₁₁ = 254, C₁₂ = 14.4, C₁₃ = 11.0, C₂₂ = 71.0, C₂₃ = 4.5, C₃₃ = 44.9, C₄₄ = 32.9, C₅₅ = 17.7, C₆₆ = 24.4 (atoms relaxed under strains of about 1%, x along a and y in the plane of a and b). Hill's mean of those gives a bulk modulus of 38.1 GPa and a shear modulus of 32.2 GPa. These numbers may be far off, and don't count as results."]}, "run_times": {"this_property": ["r²SCAN relaxation in a fixed cell for the elastic constants, 6 runs (12 atoms, 120 k-points): from 19 s (7 steps) to 27 s (11 steps) on 16 vCPUs (AMD EPYC), summing to 2.3 min."]}}